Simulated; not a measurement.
{"film": "amorphous In–Ga–Zn oxide (In:Ga:Zn = 2:1:1)", "defect": "two H in an oxygen vacancy", "series": "Pairs of H in oxygen vacancies in amorphous In–Ga–Zn oxide (In:Ga:Zn = 2:1:1), from site to site", "method": "Plane-wave PAW DFT in our DFT code, at the one k-point (¼, ¼, ¼) and at the film's own fixed lattice. r²SCAN found the structures, with the middle of a smooth cutoff at 330 eV in the searches and then at 540 eV. HSE06, DD-PBE0 and HISS are single points at those structures, at 510 eV. DD-PBE0 has 1/ε∞ = 0.267 of exact exchange, by the film's calculated ε∞, and HISS is a double range-separated hybrid. An even number of electrons was relaxed without spin, and then tested for a lower magnetic state in r²SCAN, but in the hybrids only at saddles with a narrow gap. \"HSE06, relaxed\" is no single point, but has each structure converged again in HSE06. At each charge DFT relaxed starting structures about the site, and for a full shell that stayed there a learned potential proposed more. The lowest form at the site was taken, which needn't be the lowest in the cell. Where hops were searched, it then settled, step by step, into any lower minimum that it reaches with its electrons kept, either over less than 0.2 eV or, if that minimum is no hop away, by a way no higher than its lowest hop. Values are for the settled form unless they say otherwise. At charge 0 only forms with both H on metals were searched, and others may lie lower. At +2, which was searched less widely, the pair is H₂, or one H on metal with a hydroxyl near it. A hop moves an O or H by over 1.5 Å to another site, or changes what an H is bonded to. It keeps any trapped electrons at every minimum and saddle on its way, and in r²SCAN has a barrier back of at least 0.15 eV. Its barrier is r²SCAN's highest saddle over the start, with no zero-point energy or correction for images. Where it has several, those within 0.1 eV of that one were tested too, and some lower ones, as where its prefactor is large. Its rate adds the waiting time over any of them that lengthens the wait by a quarter or more in some method. An untested one may still be the slowest. A rate is along that one way, and counts no time in any minimum but the start. A hop's end may fall further. A single hop may be undone, so these aren't the activation energies of diffusion. Climbing-image nudged elastic bands (NEBs) ran towards the likeliest neighbouring minima. A saddle was sought at each hump, and any that converged was relaxed down both sides, until saddles, or NEBs with no hump, joined the two ends, or a few rounds had run. The lowest hops found are given, with each sort of end in turn. Rates are from harmonic transition-state theory with quantum modes and no thermal expansion, times Skodje and Truhlar's tunnelling factor for a parabolic barrier. A prefactor is one saddle's rate divided by exp(−barrier/kT), so it includes the zero-point energy, which the barrier leaves out. Every method's rate has r²SCAN's prefactor, in which any other mode within 15 cm⁻¹ of zero counts as 15. The modes are the whole cell's, at the lower cutoff. Structures and charges are r²SCAN's. In, Ga and Zn count as bonded to O within 2.65, 2.35 and 2.5 Å, and to H within 2.45, 2.2 and 2.25. A bond to O is broken or made if it passes that by 0.15 Å on both sides. Coordinates are in Å from the O, the vacant site, the H or the middle of two H.", "film's_making": "The film is modelled by 8 cubic, periodic and stoichiometric cells of 171 atoms, with no surface and no hydrogen of their own. A learned potential cooled each from a melt, at 10 K/ps from 1,900 to 700 K, at no pressure. r²SCAN relaxed the cells to zero pressure, though a cube keeps a shear stress of about 1 GPa, and aged them: it put a vacancy (neutral, and +2) or a proton at each O, or a hydride beside each metal atom, relaxed, undid that and relaxed again, and kept any form that was over 0.04 eV lower with no O–O or metal–metal bond. A wider search can still find lower ones. A sputtered or ALD film isn't made so, and its structure may differ.", "known_errors": "At 34 sites r²SCAN's search was repeated with twice the effort and another seed. Of their 50 lowest barriers, 37 stayed within 0.05 eV. The rest moved by a median of 24%, and three several-fold, mostly as the defect began in another form. At the full cutoff and with opposite finite differences, 12 hops' r²SCAN prefactors moved by 0.08 of a decade (root mean square; 20%), but the harmonic approximation itself wasn't tested. Converged again in cells eight times as large, in r²SCAN at the lower cutoff, 61 barriers moved by 0.10 eV (root mean square; 12% of their mean), and most where the defect rearranges the film widely. Nine more had saddles whose filled level lay over r²SCAN's conduction edge or within 0.3 eV of it, and at least four of those ionised. Even with their electrons kept at the defect, the nine fell by 25% on average (17% in HSE06 at those structures), and two by over 75%. At the same structures, 31 r²SCAN barriers differed in VASP by 0.05 eV (root mean square; 6%). Against the RPA at the same structures, 36 barriers of defects with H were on average 12% lower in r²SCAN, and 7 to 8% in HSE06 and DD-PBE0, while HISS's scattered by 12%. For 24 of bare vacancies, the root mean square difference was 5% in HSE06 and DD-PBE0, 10% in r²SCAN and 14% in HISS.", "lab_check": "We found no measured barrier or rate that is known to be this defect's, so these values are unchecked. Models of films' anneals and transistors' drift that were built on like calculations have missed their tests against measurements.", "cell": {"atoms": "In36 Ga18 Zn18 O99", "side_Å": 13.11, "film's_density_g/cm³": 6.1}, "site": "cell 7, site 160 (Ga2Zn), an O that was chosen at random, apart from its cell's others", "charges": [{"charge": "0", "start": {"vacant_O_site_in_the_perfect_film": {"its_metals_(and_how_many_O_each_has)": "Ga at 1.83 Å (4 O), Ga at 1.84 Å (4 O), Zn at 2.03 Å (5 O)", "Bader_charge_e": -1.31, "electron's_potential_energy_over_the_mean_at_O_eV": 0.05}, "hydrogen_is": "two H on metals", "hydrogen": [{"nearest_O_Å": 2.674, "its_metals": "Ga at 1.56 Å (3 O), Zn at 1.88 Å (3 O)", "other_H_Å": 2.159, "Bader_charge_e": -0.41}, {"nearest_O_Å": 2.562, "its_metals": "Ga at 1.58 Å (4 O)", "other_H_Å": 2.159, "Bader_charge_e": -0.43}]}, "search": "61 relaxations at neighbouring places, 20 NEBs and 29 saddles", "ionising": "It can give electrons to the conduction band, as it becomes one H on metal and a hydroxyl. In r²SCAN the lowest such way found has its top 1.30 eV over the start. That is only an upper bound, and has no rate, since the band lies well over its true edge at this k-point.", "hops": [{"hop": "H moves among the metals", "saddles_on_the_way": 1, "H_moves_Å": [0.1, 2.11], "film's_change": {"furthest_move": "O by 0.96 Å", "move_over_0.5_Å": "1 O and 1 Ga", "bonds_broken": "1 Zn–O"}, "saddle": {"its_unstable_mode_moves_most": "H", "hydrogen": [{"nearest_O_Å": 2.67, "its_metals": "Ga at 1.57 Å (3 O), Zn at 1.85 Å (3 O)", "other_H_Å": 3.183, "Bader_charge_e": -0.41}, {"nearest_O_Å": 2.394, "its_metals": "Ga at 1.72 Å (5 O), Zn at 2.10 Å (4 O)", "other_H_Å": 3.183, "Bader_charge_e": -0.49}], "atoms_within_3.5_Å_of_the_moving_H_xyz": "H 0.00 0.00 0.00; Ga -0.48 -1.62 0.31; Zn 2.06 -0.09 -0.40; O 1.48 -1.55 1.06; Ga 1.07 -0.12 2.26; O -2.14 -1.18 -0.65; O -0.59 -0.99 2.40; O 2.13 1.08 1.28; O -0.05 -2.45 -1.35; O 2.05 1.55 -1.40; Ga -2.93 0.25 0.21; O -0.57 1.91 -2.46; H -1.28 1.59 2.44; O -2.52 2.00 0.04; Zn 1.83 2.73 0.11; O 0.12 3.34 0.81; In -1.03 3.21 -0.90", "imaginary_wavenumber_cm⁻¹": 119}, "end": {"hydrogen_is": "two H on metals", "hydrogen": [{"nearest_O_Å": 2.611, "its_metals": "Ga at 1.57 Å (3 O), Zn at 1.85 Å (3 O)", "other_H_Å": 4.144, "Bader_charge_e": -0.4}, {"nearest_O_Å": 2.498, "its_metals": "Zn at 1.61 Å (3 O), Ga at 1.88 Å (5 O)", "other_H_Å": 4.144, "Bader_charge_e": -0.44}]}, "end_over_the_start_eV": {"r²SCAN": 0.53, "HSE06": 0.68, "DD-PBE0": 0.71, "HISS": 0.87, "HSE06, relaxed": 0.67}, "barrier_eV": {"r²SCAN": 0.73, "HSE06": 0.85, "DD-PBE0": 0.87, "HISS": 1.06, "HSE06, relaxed": 0.83}, "barrier's_range_across_methods": {"eV": 0.33, "percent_of_their_mean": 38}, "zero-point_change_eV": -0.09, "rates": {"100 °C": {"prefactor_THz": 100.0, "log10_of_the_rate_per_second": {"r²SCAN": 4.2, "HSE06": 2.6, "DD-PBE0": 2.3, "HISS": -0.3, "HSE06, relaxed": 2.8}, "range_in_decades": 4.4, "H's_rate_over_D's": 1.3}, "250 °C": {"prefactor_THz": 65.0, "log10_of_the_rate_per_second": {"r²SCAN": 6.8, "HSE06": 5.7, "DD-PBE0": 5.5, "HISS": 3.6, "HSE06, relaxed": 5.8}, "range_in_decades": 3.2, "H's_rate_over_D's": 1.2}, "400 °C": {"prefactor_THz": 52.0, "log10_of_the_rate_per_second": {"r²SCAN": 8.3, "HSE06": 7.4, "DD-PBE0": 7.2, "HISS": 5.8, "HSE06, relaxed": 7.5}, "range_in_decades": 2.5, "H's_rate_over_D's": 1.2}}}, {"hop": "from two H on metals to one H on metal and a hydroxyl", "saddles_on_the_way": 3, "H_moves_Å": [2.54, 0.15], "film's_change": {"furthest_move": "O by 1.10 Å", "move_over_0.5_Å": "5 O, 1 In and 1 Ga", "bonds_broken": "2 In–O, 2 Ga–O and 1 Zn–O", "bonds_made": "4 In–O, 1 Ga–O and 1 Zn–O"}, "saddle": {"its_unstable_mode_moves_most": "H", "hydrogen": [{"nearest_O_Å": 1.367, "next_O_Å": 2.79, "between_those_O_Å": 2.83, "nearest_O's_metals": "In at 2.09 Å (4 O), In at 2.16 Å (6 O), Zn at 2.23 Å (4 O)", "its_metals": "Ga at 1.68 Å (2 O), Zn at 2.12 Å (4 O)", "other_H_Å": 2.768, "Bader_charge_e": 0.03}, {"nearest_O_Å": 2.429, "its_metals": "Ga at 1.58 Å (3 O), Ga at 1.94 Å (2 O)", "other_H_Å": 2.768, "Bader_charge_e": -0.43}], "atoms_within_3.5_Å_of_the_moving_H_xyz": "H 0.00 0.00 0.00; O -0.94 -0.74 0.65; Ga 1.06 1.03 -0.79; Zn 0.73 -1.99 -0.14; In 0.07 -0.63 2.55; In -2.67 0.31 0.14; H 2.14 -0.27 -1.73; O -0.31 -2.21 -1.68; O 0.02 2.39 -1.53; O 1.56 -1.80 1.57; O 0.98 1.67 2.34; O 2.55 2.12 -0.23; O -2.70 0.74 -1.85; O 0.32 0.36 -3.39", "imaginary_wavenumber_cm⁻¹": 762}, "end": {"hydrogen_is": "one H on metal and a hydroxyl", "hydrogen": [{"nearest_O_Å": 0.989, "next_O_Å": 1.7, "between_those_O_Å": 2.68, "nearest_O's_metals": "In at 2.09 Å (4 O), In at 2.19 Å (6 O)", "other_H_Å": 4.363, "Bader_charge_e": 0.61}, {"nearest_O_Å": 2.516, "its_metals": "Ga at 1.57 Å (3 O)", "other_H_Å": 4.363, "Bader_charge_e": -0.4}], "trapped_electrons": {"of_the_highest_filled_level": "Ga with 2 O has 28% (and gains 0.91 e), Zn with 3 O has 13% (and gains 0.24 e)", "closest_of_those_metals": "Ga–Zn at 2.49 Å, against 3.01 in the perfect film"}}, "end_over_the_start_eV": {"r²SCAN": 0.8, "HSE06": 0.87, "DD-PBE0": 0.91, "HISS": 1.15}, "barrier_eV": {"r²SCAN": 1.52, "HSE06": 1.73, "DD-PBE0": 1.78, "HISS": 1.99, "HSE06, relaxed": 1.71}, "barrier's_range_across_methods": {"eV": 0.48, "percent_of_their_mean": 27}, "zero-point_change_eV": -0.12, "rates": {"100 °C": {"prefactor_THz": 5400.0, "log10_of_the_rate_per_second": {"r²SCAN": -4.7, "HSE06": -7.7, "DD-PBE0": -8.3, "HISS": -11.2, "HSE06, relaxed": -7.4}, "range_in_decades": 6.4, "H's_rate_over_D's": 2.7}, "250 °C": {"prefactor_THz": 2300.0, "log10_of_the_rate_per_second": {"r²SCAN": 0.8, "HSE06": -1.3, "DD-PBE0": -1.7, "HISS": -3.8, "HSE06, relaxed": -1.2}, "range_in_decades": 4.6, "H's_rate_over_D's": 2.0}, "400 °C": {"prefactor_THz": 1600.0, "log10_of_the_rate_per_second": {"r²SCAN": 3.9, "HSE06": 2.2, "DD-PBE0": 1.9, "HISS": 0.3, "HSE06, relaxed": 2.4}, "range_in_decades": 3.6, "H's_rate_over_D's": 1.7}}, "notes": ["At the end, relaxing in HSE06 led to another structure, with a move of 1.1 Å, so that has no value.", "Its prefactor is unusually large, as the modes are much softer at the saddle. The harmonic rate may be too high, or another of its saddles may limit it."]}, {"hop": "from two H on metals to H₂", "saddles_on_the_way": 3, "H_moves_Å": [2.55, 1.22], "film's_change": {"furthest_move": "Ga by 1.22 Å", "move_over_0.5_Å": "3 Ga, 11 O, 3 In and 2 Zn", "bonds_broken": "2 In–O, 3 Ga–O and 2 Zn–O", "bonds_made": "3 In–O, 2 Ga–O and 2 Zn–O"}, "saddle": {"its_unstable_mode_moves_most": "H", "hydrogen": [{"nearest_O_Å": 2.466, "its_metals": "Ga at 2.00 Å (3 O), Ga at 2.02 Å (3 O)", "other_H_Å": 0.896, "Bader_charge_e": 0.03}, {"nearest_O_Å": 2.291, "its_metals": "Ga at 1.74 Å (3 O)", "other_H_Å": 0.896, "Bader_charge_e": -0.25}], "atoms_within_3.5_Å_of_the_moving_H_xyz": "H 0.00 0.00 0.00; H 0.56 -0.26 -0.65; Ga -1.13 1.20 1.13; Ga 1.62 -1.13 0.42; Zn -1.15 -1.35 1.43; O 1.07 1.92 -1.11; O -1.69 0.66 -1.69; O 0.44 -2.53 0.32; Ga -2.14 -1.07 -1.50; O 1.95 -0.36 2.01; O 0.46 2.42 1.59; O -2.44 -1.85 0.12; O 3.04 -0.61 -0.60; O -0.77 -1.87 -2.47; In -0.19 1.90 -2.75; O -2.15 2.59 0.43; O -2.49 0.37 2.30; Zn 2.73 1.19 -1.73; Ga 0.83 3.38 -0.05", "imaginary_wavenumber_cm⁻¹": 531}, "end": {"hydrogen_is": "H₂", "hydrogen": [{"nearest_O_Å": 2.317, "other_H_Å": 0.743, "Bader_charge_e": -0.04}, {"nearest_O_Å": 2.254, "other_H_Å": 0.743, "Bader_charge_e": 0.01}], "trapped_electrons": {"of_the_highest_filled_level": "Ga with 3 O has 19% (and gains 0.62 e), Ga with 3 O has 16% (and gains 0.54 e)", "closest_of_those_metals": "Ga–Ga at 2.63 Å, against 3.32 in the perfect film"}}, "end_over_the_start_eV": {"r²SCAN": 0.78, "HSE06": 0.94, "DD-PBE0": 0.98, "HISS": 1.25, "HSE06, relaxed": 0.93}, "barrier_eV": {"r²SCAN": 1.64, "HSE06": 1.78, "DD-PBE0": 1.83, "HISS": 2.04, "HSE06, relaxed": 1.76}, "barrier's_range_across_methods": {"eV": 0.41, "percent_of_their_mean": 22}, "zero-point_change_eV": -0.09, "rates": {"100 °C": {"prefactor_THz": 1000.0, "log10_of_the_rate_per_second": {"HSE06": -9.0, "DD-PBE0": -9.7, "HISS": -12.6, "HSE06, relaxed": -8.8}, "range_in_decades": 3.8, "H's_rate_over_D's": 1.7}, "250 °C": {"prefactor_THz": 640.0, "log10_of_the_rate_per_second": {"HSE06": -2.3, "DD-PBE0": -2.8, "HISS": -4.9, "HSE06, relaxed": -2.2}, "range_in_decades": 2.7, "H's_rate_over_D's": 1.5}, "400 °C": {"prefactor_THz": 520.0, "log10_of_the_rate_per_second": {"HSE06": 1.4, "DD-PBE0": 1.0, "HISS": -0.6, "HSE06, relaxed": 1.5}, "range_in_decades": 2.1, "H's_rate_over_D's": 1.5}}, "notes": ["At the saddle, in r²SCAN, the highest filled level lies over the conduction edge or within 0.3 eV of it, so in a larger cell the band may take its electrons."]}]}], "note_on_the_runs": "A run of rough relaxations has up to four, with the time of all and the steps of the longest.", "run_times": ["rough r²SCAN relaxations of a search, in our DFT code, 16 runs (172 atoms): 352 to 1,536 s each on 8 vCPUs (AMD EPYC, Intel Xeon).", "rough r²SCAN bands, with their saddles and descents, in our DFT code, 20 runs (172 atoms): 223 to 3,273 s each on 8 vCPUs (AMD EPYC, Intel Xeon).", "r²SCAN saddle search and single point, in our DFT code, 4 runs (172 atoms): 290 to 579 s each on 8 vCPUs (AMD EPYC).", "single points in HSE06, DD-PBE0, HISS, with the search for lower states, in our DFT code, 5 runs (172 atoms): 39 to 100 s each on one H200.", "HSE06 saddle search and single point, in our DFT code, 3 runs (172 atoms): 28 to 32 s each on one H200.", "r²SCAN relaxation and single point, in our DFT code, 3 runs (172 atoms): 230 to 260 s each on 8 vCPUs (AMD EPYC).", "HSE06 relaxation and single point, in our DFT code, 3 runs (172 atoms): 29 to 35 s each on one H200.", "the whole cell's rough r²SCAN force constants, by finite differences, in our DFT code (172 atoms): 212 s on one H100.", "the whole cell's rough r²SCAN force constants, by finite differences, in our DFT code, 3 runs (172 atoms): 187 to 196 s each on one H200.", "single points in HSE06, DD-PBE0, HISS, with the search for lower states, in our DFT code (172 atoms): 148 s on one H100."]}